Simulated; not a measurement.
{"material": "amorphous Si₉₁Y₉ oxide", "family": "silicate, aluminate and oxynitride glasses", "design": {"Al": 0, "Mg": 0, "Sr": 0, "La": 0, "Y": 9, "Sc": 0, "Ta": 0, "Ti": 0, "nitrogen": 0}, "nominal_atomic_percent": {"Si": 30.8, "Y": 3.05, "O": 66.16}, "method": "One small cell of this glass, which a learned potential quenched from the melt. r²SCAN in the DFT code relaxed the atoms without spin, in a cell whose volume the potential had set, and HSE06 was run on the result. A gap lies between a cell's highest filled and lowest empty levels at Γ, so tail and defect states count. The formation energy is from the elements' crystals and O₂ and N₂ molecules, with no correction. The quench is many orders of magnitude faster than any real melt's, and the glass has no hydrogen or pores, so a deposited film may be denser or lighter. This composition may crystallise or unmix when it is really melted.", "check_against_measurements": "None of these values has been checked against measurements.", "atoms_in_the_cell": {"O": 53, "Si": 25, "Y": 2}, "shows_crystalline_order": false, "formation_energy_ev_per_atom": -2.974, "r2scan_gap_ev": 5.107, "hse06_gap_ev": 6.196, "relaxation": {"converged": true, "steps": 5, "energy_change_ev": -0.068, "largest_force_left_ev_per_angstrom": 0.041}, "structure_from_the_learned_potential": {"cubic_cell_side_angstrom": 10.637, "positions_angstrom": {"O": [[9.053, 5.747, 5.712], [0.511, 0.836, 1.185], [9.339, 3.928, 7.866], [5.057, 3.171, 6.582], [0.511, 7.404, 9.076], [5.833, 3.381, 9.069], [5.15, 7.755, 3.782], [7.134, 0.807, 2.809], [6.844, 9.655, 4.75], [9.01, 0.688, 4.725], [2.535, 0.875, 2.741], [4.327, 2.624, 2.999], [9.925, 5.336, 3.15], [0.07, 7.512, 4.554], [0.912, 9.55, 3.146], [4.728, 5.462, 8.113], [2.585, 7.497, 7.362], [3.352, 3.906, 0.77], [6.296, 1.563, 0.295], [3.17, 10.018, 7.903], [8.718, 1.808, 1.039], [0.808, 5.075, 5.159], [1.948, 9.175, 5.54], [8.613, 3.177, 5.478], [7.902, 1.793, 8.789], [0.175, 6.091, 0.751], [10.42, 2.201, 9.631], [2.218, 9.459, 0.955], [0.044, 3.506, 1.203], [2.71, 2.415, 7.615], [9.959, 8.588, 0.603], [9.925, 1.537, 7.061], [5.389, 0.776, 8.605], [8.798, 9.417, 2.953], [7.784, 7.45, 1.552], [1.953, 3.849, 3.033], [4.436, 9.544, 10.178], [4.521, 8.969, 5.952], [3.078, 1.157, 9.954], [6.247, 5.934, 0.037], [0.438, 2.468, 4.79], [3.648, 1.342, 5.25], [4.087, 7.584, 1.423], [4.116, 5.383, 2.823], [2.951, 7.438, 9.926], [2.141, 5.242, 8.997], [8.456, 4.91, 1.082], [8.723, 6.72, 9.873], [4.656, 10.385, 3.582], [7.028, 4.744, 7.003], [7.723, 10.008, 0.668], [2.526, 7.443, 3.576], [2.839, 3.734, 5.397]], "Si": [[10.233, 2.039, 0.669], [3.556, 2.612, 6.289], [3.845, 1.175, 3.642], [7.941, 10.469, 3.854], [3.069, 8.926, 6.708], [9.357, 2.357, 8.346], [3.968, 0.119, 9.139], [7.422, 0.879, 1.217], [1.994, 6.821, 8.715], [3.463, 3.906, 2.403], [3.419, 8.607, 0.341], [5.287, 9.21, 4.536], [6.349, 1.861, 9.329], [1.54, 10.502, 2.001], [10.239, 5.973, 4.615], [5.634, 4.253, 7.65], [1.471, 3.739, 4.581], [8.513, 4.443, 6.515], [7.717, 6.228, 0.452], [8.575, 8.856, 1.449], [1.371, 8.425, 4.213], [9.687, 1.942, 5.483], [3.968, 7.008, 2.958], [9.993, 4.943, 1.588], [10.193, 7.221, 10.362]], "Y": [[2.134, 3.002, 9.544], [4.307, 5.536, 10.203]]}}, "structure_relaxed_by_dft": {"cubic_cell_side_angstrom": 10.637, "positions_angstrom": {"O": [[9.062, 5.764, 5.733], [0.496, 0.835, 1.197], [9.329, 3.914, 7.88], [5.093, 3.16, 6.555], [0.502, 7.426, 9.084], [5.867, 3.342, 9.042], [5.158, 7.768, 3.763], [7.139, 0.812, 2.808], [6.831, 9.669, 4.75], [9.001, 0.696, 4.728], [2.517, 0.888, 2.764], [4.314, 2.628, 3.003], [9.925, 5.339, 3.159], [0.077, 7.502, 4.551], [0.893, 9.557, 3.158], [4.707, 5.398, 8.125], [2.568, 7.509, 7.363], [3.352, 3.908, 0.76], [6.291, 1.538, 0.279], [3.174, 10.021, 7.902], [8.71, 1.802, 1.027], [0.807, 5.057, 5.178], [1.94, 9.187, 5.538], [8.648, 3.189, 5.493], [7.921, 1.75, 8.784], [0.16, 6.083, 0.748], [10.427, 2.203, 9.632], [2.223, 9.479, 0.974], [0.03, 3.5, 1.217], [2.75, 2.42, 7.599], [9.95, 8.577, 0.619], [9.949, 1.532, 7.061], [5.396, 0.756, 8.585], [8.779, 9.414, 2.96], [7.779, 7.443, 1.554], [1.945, 3.849, 3.031], [4.441, 9.563, 10.188], [4.503, 8.975, 5.937], [3.093, 1.163, 9.949], [6.244, 5.913, 0.046], [0.456, 2.45, 4.795], [3.661, 1.333, 5.256], [4.097, 7.606, 1.419], [4.089, 5.401, 2.8], [2.942, 7.474, 9.924], [2.131, 5.269, 9.007], [8.449, 4.905, 1.088], [8.715, 6.716, 9.883], [4.646, 10.386, 3.565], [7.039, 4.755, 7.014], [7.724, 9.999, 0.676], [2.534, 7.472, 3.571], [2.862, 3.735, 5.378]], "Si": [[10.219, 2.045, 0.665], [3.595, 2.619, 6.273], [3.84, 1.176, 3.65], [7.935, 10.472, 3.862], [3.061, 8.933, 6.706], [9.36, 2.343, 8.34], [3.979, 0.12, 9.133], [7.41, 0.862, 1.211], [1.981, 6.84, 8.721], [3.452, 3.906, 2.388], [3.419, 8.624, 0.345], [5.276, 9.213, 4.531], [6.366, 1.829, 9.312], [1.531, 10.508, 2.015], [10.242, 5.962, 4.629], [5.646, 4.229, 7.646], [1.481, 3.726, 4.586], [8.521, 4.451, 6.527], [7.709, 6.221, 0.454], [8.568, 8.845, 1.457], [1.37, 8.428, 4.218], [9.698, 1.945, 5.488], [3.969, 7.023, 2.95], [9.982, 4.948, 1.593], [10.182, 7.218, 10.363]], "Y": [[2.15, 2.996, 9.499], [4.289, 5.576, 10.202]]}}, "run_times": ["a learned potential's quench at 7 K/ps in LAMMPS, 4 melts to a run, 4 runs (399 atoms): 3,320 to 3,396 s each on 4 vCPUs (AMD EPYC).", "a learned potential's quench of 6 small cells in LAMMPS (80 atoms): 174 s on 4 vCPUs (AMD EPYC).", "r²SCAN relaxation, 6 runs (80 to 82 atoms): 32 to 59 s each on 16 vCPUs (AMD EPYC, Intel Xeon).", "r²SCAN single point, 6 runs (80 to 82 atoms): 6 to 17 s each on 16 vCPUs (AMD EPYC).", "HSE06 single point, 6 runs (80 to 82 atoms): 14 to 21 s each on 16 vCPUs (AMD EPYC, Intel Xeon)."]}